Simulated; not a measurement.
{"formula": "Ba7Hf(BO3)6", "space_group": "R-3", "property": "effective masses", "method": {"name": "r²SCAN without spin–orbit coupling or phonons, as the bare bands' conductivity masses, averaged over each edge's carriers at 300 K", "program": "The DFT code and BoltzTraP2 26.3.1", "known_error": "We have no test on bands as narrow as its holes', whose masses depend strongly on the functional, and whose real carriers often hop as small polarons, while in our tests the electrons' masses of 12 semiconductors were 8% off HSE06's."}, "notes": ["A carrier's mass is the harmonic mean over directions.", "The distance to the next band is the least at one k-point, among the states within 0.1 eV of the edge.", "Coordinates of k are in the reciprocal axes of the conventional cell.", "The remaining notes are on the crystal's structure and ground state.", "The gap in r²SCAN is typically 20 to 30% too narrow, by our tests."], "values": {"electron_mass_mₑ": 0.77, "electron_masses_by_direction_mₑ": {"in the ab plane": 0.79, "along c": 0.74}, "electron_density_of_states_mass_mₑ": 0.72, "effective_density_of_conduction_states_at_300_K_per_cm3": 1.5e+19, "conduction_bottom_at": "Γ", "distance_to_the_next_conduction_band_eV": 0.19, "hole_mass_mₑ": 7.1, "hole_masses_by_direction_mₑ": {"in the ab plane": 8.7, "along c": 5.3}, "hole_density_of_states_mass_mₑ": 14, "effective_density_of_valence_states_at_300_K_per_cm3": 1.3e+21, "valence_top_at": "near k = (0.11, 0.52, 0.17)", "distance_to_the_next_valence_band_eV": 0.0}, "structure": {"cell": {"a": 13.14, "c": 9.674}, "sites": [["Ba", "3a", 0, 0, 0], ["Ba", "18f", 0.0392, 0.4669, 0.3082], ["Hf", "3b", 0, 0, 0.5], ["B", "18f", 0.0582, 0.1944, 0.2487], ["O", "18f", 0.0038, 0.2541, 0.2043], ["O", "18f", 0.0373, 0.1483, 0.3847], ["O", "18f", 0.0435, 0.8654, 0.1685]], "relaxed_in": "r²SCAN", "starting_structure": "a guess, made by putting other elements into another crystal's structure, and relaxing or resizing it with learned potentials"}, "ground_state": {"method": "r²SCAN", "program": "dft", "energy_above_hull_meV_per_atom": 0, "magnetic_order": "none"}, "run_times": {"this_property": ["r²SCAN single point with band energies, 5 runs (32 atoms, 3×3×3 k-mesh): from 14 s (bands at 23 k-points) to 51 s (bands at 320 k-points) on 16 vCPUs (AMD EPYC), summing to 2.7 min.", "r²SCAN single point with band energies (32 atoms, 3×3×3 k-mesh, bands at 1 k-point): 14 s on 4 vCPUs (AMD EPYC).", "BoltzTraP2, band interpolation and Boltzmann transport (32 atoms, 9 bands, 346 irreducible k-points): 4 s on 4 vCPUs (Intel Xeon).", "Together these used 45 vCPU-minutes."]}}